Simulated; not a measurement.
{"reaction": "Hf(CH3O)3Cp + Si(OH)3(Si(OH)3) → Hf(Si(OH)3)(CH3O)2Cp + Si(OH)3(OCH3)", "site": "Si(OH)3(Si(OH)3) stands for an oxygen vacancy, which is an Si–Si bond. The surface is silica.", "what": "Exchange. It breaks Hf–O and Si–Si, and makes Hf–Si and Si–O.", "abbreviations": {"Cp": "cyclopentadienyl, C5H5"}, "about": "In area-selective deposition, unwanted growth often starts at a few sites or flaws of the surface that should stay bare. This is one first reaction at such a site, of a precursor, a fragment of one, an inhibitor, a co-reactant or a by-product. The second reactant is a small molecule that stands for one site of a surface, and its other groups only cap the bonds that would go on into the solid. It's free in the gas, so it lacks the solid's stiffness, crowding and neighbouring sites, and a cap that bends round and binds can set a value or a trend. Each molecule is taken as a monomer, though some dimerise, as many of Al's do. The entropies and rates are those of two free molecules, so they don't give a chance of sticking to a surface. The reaction was listed by rule, so the same pair may react faster in another way, and its molecules may never have been made. A complex may be held by a cap, and needn't be the lowest. Formulas show which atoms were joined at the start, and no multiple bonds.", "method": {"program": "PySCF 2.15.1, in Gaussian basis sets with density fitting. Elements beyond Kr have scalar-relativistic core potentials, and lighter ones no relativity.", "search": "The learned potential OrbMol-v2 searched each molecule's shapes, conformers and spins. It sought the path from random guesses with the bonds half made, and by drawing the free molecules together, and followed each saddle down on both sides. Isomers of one complex are taken to interconvert freely.", "structures": "The lowest few forms of each molecule and the lowest path's saddles were relaxed in ωB97X-D3(BJ), in def2-TZVP with def2-SVP on C and H. So were that path's intermediates, and the reactants' complex and the deepest one where the potential binds them by over 34 kJ/mol, in one whole spin. That functional also gave the harmonic vibrations (by finite differences), the dipoles, the Mayer bond orders and the Hirshfeld charges, whose free atoms are spherical, spin-restricted Hartree–Fock ones.", "energies": "Single points on those structures in def2-TZVPD, with no counterpoise correction. ωB97M-V is the main method, and each molecule has the spin that is lowest in it. Open shells are unrestricted, and so is a singlet saddle, pair's complex or molecule with a partly filled d shell, where ωB97X-D3(BJ) finds that lower. Those states were tested for stability only in that functional, from which the others start. The d⁰ molecules of Cr, Ru and Os were tested too, unless a doubt says otherwise, but are taken as open shells only where all four functionals prefer that by 8 kJ/mol or more, since exact exchange favours it. Other singlet molecules are restricted and untested. r²SCAN has no exact exchange, and usually puts barriers too low. Spin–orbit coupling is left out, but for the levels of free O, OH and halogen atoms, which are from separate first-order PBE0 runs in our DFT code.", "thermal_terms": "Ideal gases at 1 bar, of rigid rotors with unscaled harmonic vibrations, each in one conformer. The entropy of modes under about 100 cm⁻¹ is damped by Grimme's formula. All the methods share these terms.", "rates": "Transition-state theory from the free reactants over each saddle, with Eckart's tunnelling. That is in series with their meeting, as hard spheres 5 Å across, and with the products' parting, by detailed balance with such a meeting (or for a single product, with its falling apart at kT/h). They're forward rates, in the limit of high pressure, with any complex in a steady state. An error of 10 kJ/mol changes one eightfold at 300 °C. The shared entropies' error can be tenfold too, and isn't in the spread."}, "known_errors": ["Against measurements on small molecules, ωB97M-V missed three of our five marks. Its reaction enthalpies are off by 7 kJ/mol on average (8%) in 27 cases with no transition metal, which passed, and by 20 (24%) in 14 with one, which missed. Its 16 rates of abstraction are off threefold on average, which passed. Its 12 other rates are off twentyfold, and their changes between like cases by 106%, which missed. The worst are its only two of transition metals: Ti(NMe2)4 with NH3 is ten million times too slow, for no known reason, and Fe(CO)4 with H2, which changes spin, 20,000 times too fast. Its 20 activation energies are off by 7 kJ/mol (42%), which missed. In that order CCSD(T), which lacks that Ti case, is off by 6%, 16%, elevenfold, eightfold and 21%. Four more cases have no calculated rate. Nearly all the rates are of silanes and germanes, and none is of Mo, W, Ru, Rh or Ir, nor of an exchange between centres, a silylation, an addition to an oxo or a transfer of O.", "In 47 random cases with a rate, most of them small, a separate search from other random starts gave one over ten times higher in 1 (2%), by 300,000 times, and over ten times lower in 2.", "DFT refines only the potential's lowest saddle for a stage, unless that fails. ", "No site's model was checked against a measurement on a surface. So a small difference between two sites may be chance."], "molecules": {"Hf(CH3O)3Cp": {"spin": "singlet", "reacting_bonds": ["Hf–O 1.94 Å, order 1.02"], "charges_e": ["Hf +0.73"], "dipole_D": 1.52, "symmetry_number": 1}, "Si(OH)3(Si(OH)3)": {"spin": "singlet", "reacting_bonds": ["Si–Si 2.32 Å, order 0.88"], "charges_e": ["Si +0.42"], "dipole_D": 0.12, "symmetry_number": 2}, "Hf(Si(OH)3)(CH3O)2Cp": {"spin": "singlet", "reacting_bonds": ["Hf–Si 2.70 Å, order 0.90"], "charges_e": ["Hf +0.59"], "dipole_D": 2.63, "symmetry_number": 1}, "Si(OH)3(OCH3)": {"spin": "singlet", "reacting_bonds": ["Si–O 1.63 Å, order 1.20"], "charges_e": ["Si +0.56"], "dipole_D": 0.38, "symmetry_number": 1}}, "of_which_zero_point_kJ_mol": 2.5, "reaction_entropy_at_298_K_J_mol_K": 6.2, "paths": [{"whole_spin": "singlet", "tries": 794, "path": "The lowest found. A lower one may exist.", "stages": [{"imaginary_mode_cm-1": "169i", "enthalpy_over_the_free_reactants_at_298_K_kJ_mol": {"signs": "differ"}, "of_which_zero_point_kJ_mol": 14.7, "entropy_at_298_K_J_mol_K": -261.9, "parting": ["Hf–O 2.35 Å, order 0.25", "Si–Si 2.94 Å, order 0.43"], "forming": ["Hf–Si 3.54 Å, order 0.05", "Si–O 1.69 Å, order 0.90"], "other_bonds_between_the_two": ["Hf–O 2.22 Å, order 0.53", "Hf–O 2.44 Å, order 0.26"], "charge_on_the_first_reactants_atoms_e": 0.12, "structure_Å": "Hf 0.00 0.00 0.00; C 0.12 0.06 3.55; H -0.68 -0.62 3.88; H -0.27 1.09 3.49; H 0.96 0.04 4.26; O 0.58 -0.34 2.25; C 2.48 2.06 0.19; H 3.18 2.33 -0.61; H 1.84 2.95 0.40; H 3.06 1.84 1.11; O 1.71 0.96 -0.18; C 0.50 -0.34 -3.07; H -0.23 0.32 -3.58; H 0.67 -1.22 -3.72; H 1.45 0.22 -2.99; O 0.04 -0.75 -1.82; C -0.88 2.33 -0.38; H -0.20 3.04 -0.85; C -1.76 1.46 -1.05; H -1.89 1.38 -2.13; C -2.43 0.67 -0.08; H -3.15 -0.12 -0.28; C -1.95 1.06 1.19; H -2.26 0.61 2.14; C -0.99 2.09 1.01; H -0.42 2.59 1.79; O -1.29 -4.36 1.04; H -0.83 -5.18 1.27; Si -0.68 -2.98 1.79; O -1.04 -1.92 0.40; H -1.02 -2.42 -0.43; O -1.90 -2.45 2.83; H -2.80 -2.63 2.53; Si 1.82 -1.47 2.13; O 2.15 -2.59 3.28; H 1.41 -3.22 3.26; O 1.74 -1.65 0.46; H 2.46 -1.16 0.04; O 3.18 -0.53 2.29; H 3.81 -0.87 2.92"}, {"no_saddle_in_DFT": "The potential has one between an intermediate and the products' complex. DFT converged no saddle from it.", "electronic_energy_of_the_potentials_saddle_over_the_free_reactants_kJ_mol": {"ωB97M-V": -27.6, "PW6B95-D3(BJ)": -26.4, "PBE0-D3(BJ)": -1.3, "r²SCAN-D4": -10.2, "range": "26.3 kJ/mol, 161% of their mean size", "signs": "too near zero to tell"}}], "lowest_complexes_found": [{"what": "the reactants' complex", "enthalpy_over_the_free_reactants_at_298_K_kJ_mol": {"ωB97M-V": -86.0, "PW6B95-D3(BJ)": -83.0, "PBE0-D3(BJ)": -66.0, "r²SCAN-D4": -73.1, "range": "20.0 kJ/mol, 26% of their mean size", "signs": "agree"}, "entropy_at_298_K_J_mol_K": -254.9, "parting": ["Hf–O 2.28 Å, order 0.33", "Si–Si 2.29 Å, order 0.91"], "forming": ["Hf–Si 3.50 Å, order 0.00", "Si–O 1.70 Å, order 0.89"], "other_bonds_between_the_two": ["Hf–O 2.15 Å, order 0.60", "Hf–O 2.45 Å, order 0.37"], "charge_on_the_first_reactants_atoms_e": 0.04}, {"what": "an intermediate that of the reacting bonds has only the old Hf–O and the new Si–O", "enthalpy_over_the_free_reactants_at_298_K_kJ_mol": {"ωB97M-V": -49.4, "PW6B95-D3(BJ)": -41.0, "PBE0-D3(BJ)": -22.6, "r²SCAN-D4": -33.7, "range": "26.8 kJ/mol, 73% of their mean size", "signs": "agree"}, "entropy_at_298_K_J_mol_K": -256.1, "parting": ["Hf–O 2.38 Å, order 0.27", "Si–Si 3.57 Å, order 0.00"], "forming": ["Hf–Si 3.55 Å, order 0.08", "Si–O 1.66 Å, order 0.98"], "other_bonds_between_the_two": ["Hf–O 2.26 Å, order 0.48", "Hf–O 2.35 Å, order 0.37"], "charge_on_the_first_reactants_atoms_e": 0.12}]}], "rates": {"°C": [100, 200, 300, 400], "log10_rate_constant_cm3_per_molecule_and_s": {"ωB97M-V": [-18.4, -18.4, -18.4, -18.3], "PW6B95-D3(BJ)": [-19.8, -19.5, -19.3, -19.1], "PBE0-D3(BJ)": [-22.3, -21.5, -21.0, -20.5], "r²SCAN-D4": [-21.6, -20.9, -20.5, -20.1], "range": [3.9, 3.1, 2.6, 2.2]}, "ωB97M-V_log10_chance_per_collision": [-8.7, -8.8, -8.8, -8.8], "ωB97M-V_limited_at_300_°C_by": "a saddle", "ωB97M-V_tunnelling_factor_at_the_highest_saddle": [1.0, 1.0, 1.0, 1.0]}, "doubts": ["Some of these results are doubtful; see the notes after them."], "notes_on_the_results": {"doubts": ["The highest saddle is also held by another of the model's groups (Hf–O 2.22 Å, order 0.53; Hf–O 2.44 Å, order 0.26). Unless that is a neighbouring group of the site itself, a surface may not offer it, so the saddle may lie too low.", "A stage of the singlet path has no saddle in DFT, and its rate takes that stage to be no bottleneck.", "Its highest saddle lies below the free reactants in electronic energy, where transition-state theory overstates the rate. No barrier was sought on the way into the complex before it."]}, "run_times": ["search over shapes, conformers and spins, with the learned potential OrbMol-v2, 2 runs (26 to 28 atoms): 138 to 215 s each on 16 vCPUs (AMD EPYC).", "ωB97X-D3(BJ) relaxations and vibrations, and single points in four functionals, in PySCF, 3 runs (26 to 28 atoms): 2,390 to 4,468 s each on 16 vCPUs (AMD EPYC).", "search over shapes, conformers and spins, with the learned potential OrbMol-v2, 2 runs (12 to 14 atoms): 32 to 56 s each on 4 vCPUs (AMD EPYC).", "ωB97X-D3(BJ) relaxations and vibrations, and single points in four functionals, in PySCF, 2 runs (12 to 14 atoms): 394 to 511 s each on 8 vCPUs (AMD EPYC).", "search for a reaction's path, with the learned potential OrbMol-v2, 2 runs (40 atoms): 7,559 to 10,987 s each on 16 vCPUs (AMD EPYC).", "ωB97X-D3(BJ) saddle search and vibrations, and single points in four functionals, in PySCF, 2 runs (40 atoms): 9,481 to 18,529 s each on 32 vCPUs (AMD EPYC).", "ωB97X-D3(BJ) relaxation of a complex, its vibrations, and single points in four functionals, in PySCF, 2 runs (40 atoms): 16,068 to 18,032 s each on 32 vCPUs (AMD EPYC, Intel Xeon)."]}